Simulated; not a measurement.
{"material": "P6₃/mmc Zn(0001) on Fm-3m BaSe(100)", "family": "metals on semiconductors and insulators", "design": {"substrate": "BaSe", "film": "Zn", "fit": 1}, "method": "One abrupt interface between two stoichiometric slabs in vacuum, at 0 K, with the film strained to the substrate. Indices are on the axes of each space group's standard setting. Each crystal was relaxed beforehand in r²SCAN+rVV10 in VASP. The learned potential PET-MAD ranked its faces and endings, and with D3 chose the arrangement, and but for magnetic metals and some other magnets set the film's thinning and inner displacements and each slab's far face, which DFT holds as they are. r²SCAN+rVV10 in our DFT code (PAW, 480 eV, dipole correction) relaxed up to 6 Å on each side of the interface, and the same atoms of each slab alone, for up to three pairs of endings. The values are those of the pair with the highest work of separation less the cost of its two cuts, which is the potential's less what the bare slabs gain in DFT. Band edges are those of the unstrained bulk crystals in HSE06, plus any spin–orbit shift from r²SCAN in VASP, lined up by the atoms' potentials in each slab's middle, and followed to the interface along any field there.", "check_against_measurements": {"summary": "The barriers were compared with published measurements on 249 pairs, whatever face was measured and with a pair's two barriers related by its measured gap, and were 0.45 eV off for electrons and 0.53 for holes (root mean square), with the largest misses on wide gaps. Their differences between two substrates under one metal beat predicting none, though for electrons only narrowly without the gaps of over 5 eV, but those between two metals on one substrate didn't: they were 0.44 eV off against 0.38, though 70% of those measured at 0.2 eV or more had the right sign. The works were compared with those of 62 pairs, mostly from liquid drops on ceramics or glass and then raised by 28% (the median by which the solid metals' calculated surface energies exceed their liquids' measured surface tensions), and were 0.76 J/m² too high on average, most of all on nitrides, SiC and diamond, and their differences were worse than predicting none (1.04 against 0.54 J/m²). The dipole is unchecked. Where two metals' barriers were calculated to differ by 0.65 eV or more, the measured difference was typically a third of that, so a ranking of metals is the calculation's, and may not hold in real contacts. The 25 electron barriers that were calculated at 0.6 eV or less, with 1.5 eV or more for holes, were 0.5 eV too low on average. About a fifth of the library was added after this comparison: most of its magnets, ordered alloys and semimetals, every crystal of over 24 atoms, and those with Pr, Nd or a noble gas. Eleven electron barriers with those metals, seven of them Cr's, were then 0.77 eV off, or 0.43 without Cr on BN, which was 2.2 eV too low. Three more were stopped unfinished.", "properties": {"electron barrier": {"bar": "missed, with an error in a change of substrate of 0.63 eV, against a bar of 0.40 and 1.31 for predicting no change", "least_change_taken_as_resolved": "0.65 eV"}, "hole barrier": {"bar": "missed, with an error in a change of substrate of 0.80 eV, against a bar of 0.40 and 1.71 for predicting no change", "least_change_taken_as_resolved": "0.8 eV"}}, "failed": {"a barrier's change between two metals on one substrate": "an error of 0.44 eV, against a bar of 0.40 and 0.38 for predicting no change", "work of separation": "an error in a change of 1.04 J/m², against a bar of 0.45 and 0.54 for predicting no change"}}, "warnings": ["Nothing tests how far the two crystals would react in time, or whether this interface could be grown. Other faces, endings or oxygen contents can give very different values."], "caution": "Some of these results are doubtful; see the notes after them.", "substrate": {"formula": "BaSe", "space_group": "Fm-3m", "lattice_lengths_A": [6.609, 6.609, 6.609], "face": "(100)", "cells_in_the_ending": 1, "outer_planes_before_relaxing": "BaSe, BaSe at 3.3 Å", "on_the_relaxed_bare_face": "each element's outermost atom lies at a depth of 0.0 Å for Se and 0.0 Å for Ba", "hse06_gap_eV": 2.67, "r2scan_rvv10_gap_without_spin_orbit_coupling_eV": 2.31, "spin_orbit_coupling_included": true, "bare_ionisation_energy_eV": 4.77, "bare_electron_affinity_eV": 2.1}, "film": {"formula": "Zn", "space_group": "P6_3/mmc", "lattice_lengths_A": [2.628, 2.628, 4.727], "face": "(0001)", "cells_in_the_ending": 1, "outer_planes_before_relaxing": "Zn, Zn at 2.4 Å", "note": "The lattice lengths are the unstrained crystal's, and the bare levels the strained film's.", "bare_work_function_eV": 4.27}, "fit": "15 cells of Zn(0001) on 4 of BaSe(100), with [25-70] along [011], in 87.4 Å² and 123 atoms; the film is strained by +0.6% and −3.2% in the plane and +3.1% along its normal", "values": {"electron_barrier_eV": 0.83, "hole_barrier_eV": 1.83, "work_of_separation_J_per_m2": 0.68, "shortest_distance_across_A": 2.62, "interface_dipole_eV": 1.33}, "standard_errors": {}, "definitions": {"electron_barrier_eV": "The substrate's conduction edge less the Fermi level.", "hole_barrier_eV": "The Fermi level less the substrate's valence edge.", "work_of_separation_J_per_m2": "The energy to part the interface into two relaxed slabs, with the film still strained.", "shortest_distance_across_A": "The shortest distance between an atom of the substrate and one of the film.", "interface_dipole_eV": "How far joining raises the film's levels against the substrate's, from where a common vacuum level puts them."}, "search": ["the learned potential PET-MAD, with D3's dispersion, relaxed 32 placings, and has a work of separation of 0.79 J/m² for this one", "BaSe ends, before relaxing and in one cell of its face, in BaSe, BaSe at 3.3 Å", "Zn ends, before relaxing and in one cell of its face, in Zn, Zn at 2.4 Å"], "other_endings": [], "bonding": "shortest distance across 2.62 Å (Zn–Se, the film's atom first); contacts within 1.17 times their covalent radii and 0.7 Å of both atoms' shortest: Zn–Se 3.4 per nm² at 2.62–2.65 Å, Zn–Ba 11.4 per nm² at 3.33–3.77 Å", "structure": {"cell_A": [[9.347, 0.0, 0.0], [0.0, 9.347, 0.0], [0.0, 0.0, 43.2]], "symbols": "Ba Se Ba Se Ba Se Ba Se Ba Se Ba Se Ba Se Ba Se Ba Se Ba Se Ba Se Ba Se Ba Se Ba Se Ba Se Ba Se Ba Se Ba Se Ba Se Ba Se Ba Se Ba Se Ba Se Ba Se Zn Zn Zn Zn Zn Zn Zn Zn Zn Zn Zn Zn Zn Zn Zn Zn Zn Zn Zn Zn Zn Zn Zn Zn Zn Zn Zn Zn Zn Zn Zn Zn Zn Zn Zn Zn Zn Zn Zn Zn Zn Zn Zn Zn Zn Zn Zn Zn Zn Zn Zn Zn Zn Zn Zn Zn Zn Zn Zn Zn Zn Zn Zn Zn Zn Zn Zn Zn Zn Zn Zn Zn Zn Zn Zn", "substrate_atoms": 48, "positions_from_the_learned_potential_A": [[2.34, 2.34, 7.03], [0.0, 0.01, 7.0], [0.0, 0.01, 10.26], [2.34, 2.34, 10.26], [2.34, 2.34, 13.58], [0.0, 0.0, 13.58], [0.0, 0.0, 16.88], [2.34, 2.34, 16.88], [2.34, 2.33, 20.17], [9.34, 0.01, 20.21], [9.33, 0.0, 23.54], [2.38, 2.28, 23.43], [2.34, 7.01, 7.03], [0.0, 4.68, 7.0], [0.0, 4.68, 10.26], [2.34, 7.02, 10.26], [2.34, 7.01, 13.58], [-0.0, 4.67, 13.58], [-0.0, 4.67, 16.88], [2.34, 7.01, 16.88], [2.33, 7.0, 20.17], [0.01, 4.66, 20.2], [9.33, 4.67, 23.51], [2.29, 7.0, 23.4], [7.01, 2.34, 7.03], [4.68, 0.01, 7.0], [4.68, 0.01, 10.26], [7.01, 2.34, 10.26], [7.01, 2.34, 13.58], [4.67, -0.0, 13.58], [4.67, -0.0, 16.88], [7.01, 2.34, 16.88], [7.01, 2.34, 20.16], [4.67, 9.34, 20.19], [4.7, 9.3, 23.46], [7.01, 2.37, 23.4], [7.01, 7.01, 7.03], [4.68, 4.68, 7.0], [4.68, 4.68, 10.26], [7.01, 7.02, 10.26], [7.01, 7.01, 13.58], [4.67, 4.67, 13.58], [4.67, 4.67, 16.88], [7.01, 7.01, 16.88], [7.02, 7.0, 20.18], [4.66, 4.67, 20.21], [4.66, 4.68, 23.55], [7.01, 7.0, 23.43], [5.4, 1.08, 36.2], [6.46, 0.02, 33.76], [5.42, 1.07, 31.41], [6.46, 0.02, 29.1], [5.34, 1.1, 26.75], [6.02, 7.94, 36.2], [7.09, 6.88, 33.76], [6.04, 7.92, 31.41], [7.09, 6.88, 28.8], [6.03, 7.92, 26.53], [6.64, 5.45, 36.2], [7.71, 4.39, 33.76], [6.66, 5.43, 31.41], [7.7, 4.39, 29.11], [6.65, 5.37, 26.58], [2.9, 1.71, 36.2], [3.97, 0.65, 33.76], [2.93, 1.69, 31.41], [3.96, 0.66, 29.1], [2.83, 1.79, 26.0], [3.53, 8.56, 36.2], [4.6, 7.5, 33.76], [3.55, 8.55, 31.41], [4.6, 7.51, 29.11], [3.51, 8.63, 26.73], [4.15, 6.07, 36.2], [5.22, 5.01, 33.76], [4.17, 6.05, 31.41], [5.23, 5.02, 29.09], [4.13, 6.12, 26.81], [4.77, 3.58, 36.2], [5.84, 2.52, 33.76], [4.79, 3.56, 31.41], [5.86, 2.53, 29.02], [4.77, 3.55, 26.8], [0.41, 2.33, 36.2], [1.48, 1.27, 33.76], [0.43, 2.31, 31.41], [1.5, 1.29, 29.05], [0.36, 2.34, 26.7], [1.03, 9.18, 36.2], [2.1, 8.12, 33.76], [1.06, 9.17, 31.41], [2.09, 8.11, 29.0], [1.06, 9.19, 26.8], [1.66, 6.69, 36.2], [2.73, 5.63, 33.76], [1.68, 6.68, 31.41], [2.71, 5.64, 29.1], [1.74, 6.75, 25.96], [2.28, 4.2, 36.2], [3.35, 3.14, 33.76], [2.3, 4.18, 31.41], [3.34, 3.13, 29.06], [2.28, 4.26, 26.7], [7.89, 0.46, 36.2], [8.96, 8.75, 33.76], [7.91, 0.45, 31.41], [8.95, 8.74, 29.09], [7.85, 0.48, 26.8], [8.51, 7.32, 36.2], [0.23, 6.26, 33.76], [8.53, 7.3, 31.41], [0.24, 6.27, 29.11], [8.59, 7.32, 26.52], [9.14, 4.82, 36.2], [0.86, 3.76, 33.76], [9.16, 4.81, 31.41], [0.85, 3.77, 29.03], [9.13, 4.84, 26.82], [7.27, 2.95, 36.2], [8.33, 1.89, 33.76], [7.29, 2.94, 31.41], [8.33, 1.91, 29.09], [7.21, 2.88, 25.95]], "relaxed_positions_A": [[2.34, 2.34, 7.03], [0.0, 0.01, 7.0], [0.0, 0.01, 10.26], [2.34, 2.34, 10.26], [2.34, 2.34, 13.58], [0.0, 0.0, 13.58], [0.0, 0.0, 16.88], [2.34, 2.34, 16.88], [2.34, 2.32, 20.18], [9.35, 0.0, 20.21], [9.33, -0.01, 23.53], [2.4, 2.26, 23.45], [2.34, 7.01, 7.03], [0.0, 4.68, 7.0], [0.0, 4.68, 10.26], [2.34, 7.02, 10.26], [2.34, 7.01, 13.58], [0.0, 4.67, 13.58], [0.0, 4.67, 16.88], [2.34, 7.01, 16.88], [2.33, 7.0, 20.17], [0.01, 4.65, 20.19], [9.33, 4.67, 23.49], [2.28, 6.98, 23.42], [7.01, 2.34, 7.03], [4.68, 0.01, 7.0], [4.68, 0.01, 10.26], [7.01, 2.34, 10.26], [7.01, 2.34, 13.58], [4.67, 0.0, 13.58], [4.67, 0.0, 16.88], [7.01, 2.34, 16.88], [7.01, 2.34, 20.17], [4.68, 9.33, 20.19], [4.72, 9.29, 23.47], [7.02, 2.37, 23.41], [7.01, 7.01, 7.03], [4.68, 4.68, 7.0], [4.68, 4.68, 10.26], [7.01, 7.02, 10.26], [7.01, 7.01, 13.58], [4.67, 4.67, 13.58], [4.67, 4.67, 16.88], [7.01, 7.01, 16.88], [7.02, 6.99, 20.18], [4.66, 4.67, 20.21], [4.67, 4.68, 23.53], [7.02, 6.99, 23.4], [5.38, 1.1, 36.1], [6.45, 0.04, 33.66], [5.41, 1.08, 31.31], [6.46, 0.03, 29.06], [5.34, 1.1, 26.77], [6.01, 7.96, 36.1], [7.07, 6.9, 33.66], [6.03, 7.94, 31.31], [7.09, 6.88, 28.94], [6.05, 7.92, 26.62], [6.63, 5.46, 36.1], [7.7, 4.4, 33.66], [6.65, 5.45, 31.31], [7.7, 4.38, 29.06], [6.66, 5.39, 26.63], [2.89, 1.72, 36.1], [3.96, 0.66, 33.66], [2.91, 1.71, 31.31], [3.96, 0.66, 29.07], [2.83, 1.8, 26.02], [3.51, 8.58, 36.1], [4.58, 7.52, 33.66], [3.54, 8.56, 31.31], [4.59, 7.51, 29.07], [3.52, 8.63, 26.77], [4.14, 6.09, 36.1], [5.21, 5.03, 33.66], [4.16, 6.07, 31.31], [5.23, 5.01, 29.06], [4.15, 6.12, 26.79], [4.76, 3.59, 36.1], [5.83, 2.53, 33.66], [4.78, 3.58, 31.31], [5.85, 2.52, 29.02], [4.78, 3.56, 26.8], [0.4, 2.35, 36.1], [1.47, 1.29, 33.66], [0.42, 2.33, 31.31], [1.49, 1.29, 29.03], [0.37, 2.33, 26.71], [1.02, 9.2, 36.1], [2.09, 8.14, 33.66], [1.04, 9.19, 31.31], [2.1, 8.12, 29.01], [1.06, 9.19, 26.8], [1.64, 6.71, 36.1], [2.71, 5.65, 33.66], [1.67, 6.69, 31.31], [2.71, 5.65, 29.04], [1.75, 6.75, 25.98], [2.27, 4.22, 36.1], [3.34, 3.16, 33.66], [2.29, 4.2, 31.31], [3.33, 3.13, 29.02], [2.29, 4.25, 26.71], [7.88, 0.48, 36.1], [8.94, 8.76, 33.66], [7.9, 0.46, 31.31], [8.95, 8.74, 29.06], [7.85, 0.47, 26.79], [8.5, 7.33, 36.1], [0.22, 6.27, 33.66], [8.52, 7.32, 31.31], [0.24, 6.27, 29.06], [8.57, 7.31, 26.61], [9.12, 4.84, 36.1], [0.84, 3.78, 33.66], [9.14, 4.82, 31.31], [0.85, 3.77, 29.02], [9.14, 4.83, 26.81], [7.25, 2.97, 36.1], [8.32, 1.91, 33.66], [7.27, 2.95, 31.31], [8.32, 1.91, 29.04], [7.22, 2.87, 25.98]], "largest_force_eV_per_A": 0.024}, "notes_on_the_results": {"known_limit": "Against measurements of liquid metals on crystals with a gap, this method's works of separation did worse than predicting no change. They are those of ideal, clean faces, and can be many times the measured ones, above all on diamond, SiC and nitrides. Our DFT code often warns that a k-mesh, which is shifted off Γ, lacks the crystal's symmetry. For 107 bulk crystals with that warning, the HSE06 gaps were within 0.1 eV of VASP's. Its effect on the slabs is untested. "}, "run_times": ["structure search with the learned potential PET-MAD and D3 (123 atoms): 122 s on 16 vCPUs (AMD EPYC).", "r²SCAN+rVV10 potentials and edges of a bulk crystal in our DFT code (2 atoms): 7 s on 16 vCPUs (Intel Xeon).", "HSE06 band edges of a bulk crystal in our DFT code (2 atoms): 6 s on 16 vCPUs (AMD EPYC).", "r²SCAN+rVV10 relaxation of a slab in our DFT code, 3 runs (48 to 123 atoms): 22 to 177 s each on 16 vCPUs (AMD EPYC).", "r²SCAN+rVV10 single point of a slab in our DFT code, 3 runs (48 to 123 atoms): 56 to 237 s each on 16 vCPUs (AMD EPYC)."]}